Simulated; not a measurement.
{"material": "amorphous As₃₃Si₁₉Te₄₈", "family": "chalcogenide glasses", "design": {"Ge": 0, "As": 33, "Sb": 0, "Si": 19, "Ga": 0, "chalcogens": {"Te": 100}}, "nominal_atomic_percent": {"As": 33, "Si": 19, "Te": 48.0}, "method": "One small cell of this glass, which a learned potential quenched from the melt. r²SCAN-D3 in the DFT code relaxed the atoms without spin, in a cell whose volume the potential had set, and HSE06 was run on the result. A gap lies between a cell's highest filled and lowest empty levels at Γ. The gap without tail states leaves about four orbitals per hundred atoms out of each band. The formation energy is from the elements' crystals, with no correction. The quench is many orders of magnitude faster than any real melt's, and the glass has no hydrogen or pores, so a deposited film may be denser or lighter. This composition may crystallise or unmix when it is really melted. In tests r²SCAN-D3 lowered the potential's resting cells by 20 to 75 meV/atom, so the potential's structures are approximate.", "check_against_measurements": "None of these values has been checked against measurements.", "atoms_in_the_cell": {"As": 26, "Si": 15, "Te": 38}, "shows_crystalline_order": false, "formation_energy_ev_per_atom": 0.059, "r2scan_gap_ev": 0.85, "r2scan_gap_without_tail_states_ev": 1.277, "hse06_gap_ev": 1.227, "hse06_gap_without_tail_states_ev": 1.669, "relaxation": {"converged": true, "steps": 21, "energy_change_ev": -2.422, "largest_force_left_ev_per_angstrom": 0.03}, "structure_from_the_learned_potential": {"cubic_cell_side_angstrom": 13.702, "positions_angstrom": {"As": [[1.695, 4.628, 4.887], [0.467, 8.012, 8.956], [7.158, 0.716, 11.176], [0.735, 11.309, 6.629], [0.676, 2.202, 11.908], [9.223, 7.312, 11.966], [12.751, 12.335, 11.726], [13.314, 4.916, 7.767], [2.287, 12.452, 3.787], [11.6, 5.114, 10.579], [5.085, 3.359, 5.981], [13.12, 3.828, 5.521], [12.613, 7.225, 7.231], [11.457, 7.589, 10.797], [11.426, 6.292, 0.639], [11.59, 5.339, 4.335], [0.713, 7.568, 2.347], [10.562, 7.855, 8.52], [13.139, 8.529, 4.229], [4.234, 13.078, 2.285], [3.544, 0.217, 11.24], [4.818, 5.771, 5.308], [1.703, 0.144, 12.902], [12.262, 10.649, 3.3], [2.484, 12.676, 9.366], [12.673, 2.744, 13.595]], "Si": [[9.371, 1.411, 11.874], [1.314, 9.353, 5.438], [1.881, 5.386, 7.155], [10.279, 1.278, 4.361], [12.967, 0.758, 10.634], [12.612, 4.984, 12.711], [12.96, 5.634, 2.376], [11.217, 10.174, 8.617], [9.324, 5.047, 11.228], [0.82, 11.357, 10.434], [6.923, 0.597, 5.597], [6.614, 6.415, 9.11], [12.445, 11.793, 5.376], [4.651, 11.989, 12.162], [13.548, 10.287, 8.599]], "Te": [[10.799, 1.773, 9.812], [9.03, 1.698, 6.486], [9.472, 8.662, 3.243], [10.217, 3.462, 3.064], [10.483, 13.627, 13.549], [3.657, 11.13, 0.614], [9.168, 13.22, 2.863], [0.488, 11.809, 1.978], [12.891, 8.453, 0.381], [7.025, 12.422, 12.854], [6.689, 7.049, 6.674], [5.418, 0.302, 7.623], [2.534, 7.911, 7.261], [2.72, 2.296, 5.468], [3.251, 1.402, 0.956], [10.448, 11.355, 10.712], [6.558, 8.661, 0.51], [9.324, 9.83, 0.785], [4.354, 10.014, 10.608], [3.416, 4.114, 8.753], [1.211, 5.711, 12.208], [4.318, 6.297, 10.192], [12.666, 0.566, 4.842], [7.895, 4.234, 9.33], [3.276, 10.018, 4.036], [4.348, 4.969, 1.556], [8.902, 3.549, 13.179], [0.553, 3.532, 1.834], [10.288, 11.401, 6.636], [7.235, 12.045, 4.54], [6.616, 8.602, 3.351], [7.658, 8.488, 10.209], [6.067, 2.179, 3.805], [0.647, 0.656, 8.527], [1.843, 9.507, 11.837], [3.916, 7.376, 0.341], [6.493, 5.596, 3.234], [7.49, 12.841, 9.076]]}}, "structure_relaxed_by_dft": {"cubic_cell_side_angstrom": 13.702, "positions_angstrom": {"As": [[1.525, 4.875, 4.755], [0.385, 8.039, 9.056], [7.211, 0.828, 11.437], [0.91, 11.264, 6.635], [0.748, 2.325, 12.03], [9.038, 7.167, 11.945], [13.08, 12.257, 11.912], [13.072, 4.998, 7.717], [2.386, 12.03, 3.563], [11.527, 4.948, 10.62], [5.021, 3.286, 5.869], [13.03, 3.905, 5.471], [12.474, 7.366, 7.31], [11.306, 7.457, 10.917], [11.229, 6.098, 0.603], [11.328, 5.187, 4.241], [0.52, 7.464, 2.343], [10.503, 7.978, 8.671], [13.074, 8.397, 4.324], [4.284, 12.674, 2.087], [3.505, 0.557, 11.298], [4.78, 5.711, 5.053], [1.794, 0.322, 13.041], [12.332, 10.589, 3.473], [2.496, 13.03, 9.354], [12.644, 2.687, 13.664]], "Si": [[9.39, 1.327, 12.373], [1.315, 9.241, 5.448], [1.626, 5.42, 7.074], [10.382, 1.052, 4.269], [13.096, 0.738, 10.837], [12.557, 4.883, 12.751], [12.763, 5.535, 2.351], [11.335, 10.251, 8.734], [9.231, 4.911, 11.19], [1.001, 11.445, 10.339], [7.175, 0.724, 5.897], [6.535, 6.231, 8.887], [12.614, 11.804, 5.476], [4.666, 12.313, 12.114], [13.65, 10.34, 8.584]], "Te": [[10.793, 1.602, 10.281], [9.489, 1.515, 6.556], [9.275, 8.61, 3.07], [10.274, 3.147, 2.837], [10.427, 13.574, 0.378], [3.387, 11.059, 0.174], [8.873, 13.065, 3.014], [0.46, 11.455, 1.853], [12.77, 8.249, 0.186], [6.857, 12.738, 13.255], [6.494, 7.106, 6.496], [5.709, 1.071, 7.909], [2.439, 7.871, 7.401], [2.596, 2.528, 5.243], [3.298, 1.274, 1.281], [10.749, 11.282, 10.981], [6.467, 8.39, 0.134], [10.286, 9.752, 0.739], [4.828, 10.819, 10.088], [3.14, 4.043, 8.571], [1.002, 6.114, 12.501], [4.339, 5.993, 10.117], [12.825, 0.466, 4.592], [8.151, 4.314, 8.989], [3.379, 9.634, 4.078], [4.285, 4.98, 1.237], [8.599, 3.588, 13.25], [0.513, 3.506, 1.884], [10.436, 11.299, 6.649], [7.166, 12.05, 5.239], [6.849, 9.739, 2.56], [7.361, 8.2, 10.27], [6.293, 2.073, 3.951], [0.39, 0.721, 8.536], [2.455, 9.518, 11.159], [3.874, 7.622, 0.412], [6.289, 5.603, 2.958], [7.266, 12.85, 9.337]]}}, "run_times": ["a learned potential's quench at 0.5 K/ps in LAMMPS, 4 melts to a run, 4 runs (400 atoms): 6,336 to 6,481 s each on 4 vCPUs (AMD EPYC).", "a learned potential's quench of 6 small cells in LAMMPS (79 atoms): 223 s on 4 vCPUs (AMD EPYC).", "r²SCAN-D3 relaxation, 6 runs (79 atoms): 116 to 510 s each on 16 vCPUs (Intel Xeon).", "r²SCAN-D3 single point, 6 runs (79 atoms): 22 to 53 s each on 16 vCPUs (Intel Xeon).", "HSE06 single point, 6 runs (79 atoms): 251 to 499 s each on 16 vCPUs (Intel Xeon)."]}